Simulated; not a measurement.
{"series": "Clusters of 2 atoms on Si(100)-(2×1), with one Cl on each dimer atom", "what_changes": "the metal", "about": "These values are gathered from the members' own records, and the series may have further members that aren't given here. A pair of members is compared in the methods that have both. The methods disagree on it if two put it in opposite orders, each by more than any stated margin, and it's otherwise too close to tell if one is within that margin. Signs are counted likewise. A percentage is null where the mean size is within the margin. Agreement between methods doesn't show that they're right.", "quantities": [{"quantity": "binding per atom, against lone adatoms, in eV", "methods_and_checks": ["Slab DFT in our DFT code, on the lowest flat and heaped clusters that a search with learned potentials and DFT found. Each semilocal method relaxed those, and any hybrid's or VASP's values are single points. A positive binding is a gain. One that breaks or much stretches a bond of the slab counts as reacted, and is used only where no other was found, or where most clusters react. A cluster is heaped if an atom sits on top of others, or stands over 1.2 Å above one and clearly further from the slab, so an upright one counts. Any other is called flat, and can be tilted, puckered or even three-dimensional. Either may be a saddle. This method missed our own marks against measurements. In r²SCAN+rVV10, dimers' binding on metals had a median error of 47% (0.09 eV; always guessing the measured median gives 34%), too strong in 6 of 14, with the right sign in 10 of 11 changes over 0.1 eV. Lone atoms' binding, nearly all on metals, had a median error of 26% (0.53 eV; always guessing the measured median gives 15%), too strong in 21 of 26, with the right sign in 48 of 62 changes over 0.1 eV. Whether the flat cluster of six is the lower gave the observed wetting in 50 of 59 pairs, and wrongly said 'wets' in 9 and 'does not wet' in 0, while guessing that metals alone are wetted gets 50. No nitride, silica or passivated face was among these. The search can miss a form's lowest cluster, and the slab, its mesh or a sheet's cell can be too small. A search of twice the effort from another seed, on 25 random pairs whose surface mostly stays intact, ended over 0.1 eV lower for 8 of 129 structures and as much higher for 1 (by at most 1.2 eV, or 11% of that one's binding against free atoms). It found 6 forms that the first hadn't, and missed 3. With a denser mesh (and a metal one layer thicker) or a wider sheet, the binding per atom of 12 clusters of four against free atoms moved by at most 0.09 eV (2%). Heaped less flat moved by at most 0.11 eV (10% of its mean size), but for one case whose new search missed the lowest heap, by 2.0 eV."], "members": [{"member": "Co", "note": "The cluster that the energies use lies wholly beneath the slab's top layer, so they say nothing of how the metal binds to this surface or wets it. In HSE06+D3(BJ) a structure is from another search. The surface reacts, and a lower structure may well have been missed.", "r²SCAN+rVV10": 0.3, "PBEsol": 0.06, "rev-vdW-DF2": 0.13, "HSE06+D3(BJ)": 0.04}, {"member": "Cu", "note": "In r²SCAN+rVV10 the lone adatom has sunk into the surface, while 1 of the 2 atoms of the cluster that the energies use lies over 1.5 Å higher. So its bindings against lone adatoms include the cost of bringing those up, and don't say how atoms bind when they meet on top of the surface. Its heaped form reaches 2.2 Å deeper than the flat one, into the surface or a hollow of it, and so isn't a mound on top. A reacted structure lies 1.1 eV lower in r²SCAN+rVV10. Its own record lists doubts.", "r²SCAN+rVV10": 0.26, "PBEsol": 0.14, "rev-vdW-DF2": 0.32, "HSE06+D3(BJ)": 0.31}, {"member": "Ir", "note": "The cluster that the energies use lies wholly beneath the slab's top layer, so they say nothing of how the metal binds to this surface or wets it. The surface reacts, and a lower structure may well have been missed.", "r²SCAN+rVV10": 0.75, "PBEsol": 0.73, "rev-vdW-DF2": 0.75, "HSE06+D3(BJ)": 0.82}, {"member": "Mo", "note": "In r²SCAN+rVV10 the lone adatom has sunk into the surface, while 2 of the 2 atoms of the cluster that the energies use lie over 1.5 Å higher. So its bindings against lone adatoms include the cost of bringing those up, and don't say how atoms bind when they meet on top of the surface. In rev-vdW-DF2 its lone adatom is another, from a wider search. The surface reacts, and a lower structure may well have been missed.", "r²SCAN+rVV10": 0.9, "PBEsol": 0.56, "rev-vdW-DF2": 0.87, "HSE06+D3(BJ)": 0.76}, {"member": "Rh", "note": "The cluster that the energies use lies wholly beneath the slab's top layer, so they say nothing of how the metal binds to this surface or wets it. The surface reacts, and a lower structure may well have been missed.", "r²SCAN+rVV10": 0.31, "PBEsol": 0.22, "rev-vdW-DF2": 0.27, "HSE06+D3(BJ)": 0.3}, {"member": "Ru", "note": "The cluster that the energies use lies wholly beneath the slab's top layer, so they say nothing of how the metal binds to this surface or wets it. The surface reacts, and a lower structure may well have been missed.", "r²SCAN+rVV10": 0.4, "PBEsol": 0.49, "rev-vdW-DF2": 0.57, "HSE06+D3(BJ)": 0.5}, {"member": "W", "note": "In r²SCAN+rVV10 the lone adatom has sunk into the surface, while 2 of the 2 atoms of the cluster that the energies use lie over 1.5 Å higher. So its bindings against lone adatoms include the cost of bringing those up, and don't say how atoms bind when they meet on top of the surface. The surface reacts, and a lower structure may well have been missed.", "r²SCAN+rVV10": 0.78, "PBEsol": 0.5, "rev-vdW-DF2": 0.94, "HSE06+D3(BJ)": 0.64}], "agreement": {"margin": 0.04, "all methods": {"on_each_member's_sign": {"agree": 6, "disagree": 0, "too_close_to_tell": 1}, "on_each_pair's_order": {"agree": 14, "disagree": 4, "too_close_to_tell": 3}}, "PBEsol against r²SCAN+rVV10": {"on_each_member's_sign": {"agree": 7, "disagree": 0}, "on_each_pair's_order": {"agree": 16, "disagree": 1, "too_close_to_tell": 4}, "mean_difference": -0.143, "mean_absolute_difference_as_percent_of_the_mean_size": 31.9, "mean_absolute_difference_in_changes_between_members_as_percent_of_their_mean_size": 59.0}, "rev-vdW-DF2 against r²SCAN+rVV10": {"on_each_member's_sign": {"agree": 7, "disagree": 0}, "on_each_pair's_order": {"agree": 16, "disagree": 2, "too_close_to_tell": 3}, "mean_difference": 0.0214, "mean_absolute_difference_as_percent_of_the_mean_size": 17.0, "mean_absolute_difference_in_changes_between_members_as_percent_of_their_mean_size": 45.5}, "HSE06+D3(BJ) against r²SCAN+rVV10": {"on_each_member's_sign": {"agree": 6, "disagree": 0, "too_close_to_tell": 1}, "on_each_pair's_order": {"agree": 16, "disagree": 1, "too_close_to_tell": 4}, "mean_difference": -0.0471, "mean_absolute_difference_as_percent_of_the_mean_size": 20.8, "mean_absolute_difference_in_changes_between_members_as_percent_of_their_mean_size": 50.9}}}, {"quantity": "energy per atom over the bulk metal, in eV", "methods_and_checks": ["Slab DFT in our DFT code, on the lowest flat and heaped clusters that a search with learned potentials and DFT found. Each semilocal method relaxed those, and any hybrid's or VASP's values are single points. A positive binding is a gain. One that breaks or much stretches a bond of the slab counts as reacted, and is used only where no other was found, or where most clusters react. A cluster is heaped if an atom sits on top of others, or stands over 1.2 Å above one and clearly further from the slab, so an upright one counts. Any other is called flat, and can be tilted, puckered or even three-dimensional. Either may be a saddle. This method missed our own marks against measurements. In r²SCAN+rVV10, dimers' binding on metals had a median error of 47% (0.09 eV; always guessing the measured median gives 34%), too strong in 6 of 14, with the right sign in 10 of 11 changes over 0.1 eV. Lone atoms' binding, nearly all on metals, had a median error of 26% (0.53 eV; always guessing the measured median gives 15%), too strong in 21 of 26, with the right sign in 48 of 62 changes over 0.1 eV. Whether the flat cluster of six is the lower gave the observed wetting in 50 of 59 pairs, and wrongly said 'wets' in 9 and 'does not wet' in 0, while guessing that metals alone are wetted gets 50. No nitride, silica or passivated face was among these. The search can miss a form's lowest cluster, and the slab, its mesh or a sheet's cell can be too small. A search of twice the effort from another seed, on 25 random pairs whose surface mostly stays intact, ended over 0.1 eV lower for 8 of 129 structures and as much higher for 1 (by at most 1.2 eV, or 11% of that one's binding against free atoms). It found 6 forms that the first hadn't, and missed 3. With a denser mesh (and a metal one layer thicker) or a wider sheet, the binding per atom of 12 clusters of four against free atoms moved by at most 0.09 eV (2%). Heaped less flat moved by at most 0.11 eV (10% of its mean size), but for one case whose new search missed the lowest heap, by 2.0 eV."], "members": [{"member": "Co", "note": "The cluster that the energies use lies wholly beneath the slab's top layer, so they say nothing of how the metal binds to this surface or wets it. In HSE06+D3(BJ) a structure is from another search. The surface reacts, and a lower structure may well have been missed.", "r²SCAN+rVV10": 1.11, "PBEsol": 0.68, "rev-vdW-DF2": 1.01}, {"member": "Cu", "note": "Its heaped form reaches 2.2 Å deeper than the flat one, into the surface or a hollow of it, and so isn't a mound on top. A reacted structure lies 1.1 eV lower in r²SCAN+rVV10. Its own record lists doubts.", "r²SCAN+rVV10": 1.54, "PBEsol": 1.31, "rev-vdW-DF2": 1.44}, {"member": "Ir", "note": "The cluster that the energies use lies wholly beneath the slab's top layer, so they say nothing of how the metal binds to this surface or wets it. The surface reacts, and a lower structure may well have been missed.", "r²SCAN+rVV10": 0.9, "PBEsol": 0.62, "rev-vdW-DF2": 0.92}, {"member": "Mo", "note": "In rev-vdW-DF2 its lone adatom is another, from a wider search. The surface reacts, and a lower structure may well have been missed.", "r²SCAN+rVV10": 2.07, "PBEsol": 2.01, "rev-vdW-DF2": 1.98}, {"member": "Rh", "note": "The cluster that the energies use lies wholly beneath the slab's top layer, so they say nothing of how the metal binds to this surface or wets it. The surface reacts, and a lower structure may well have been missed.", "r²SCAN+rVV10": 0.53, "PBEsol": 0.35, "rev-vdW-DF2": 0.63}, {"member": "Ru", "note": "The cluster that the energies use lies wholly beneath the slab's top layer, so they say nothing of how the metal binds to this surface or wets it. The surface reacts, and a lower structure may well have been missed.", "r²SCAN+rVV10": 1.2, "PBEsol": 0.92, "rev-vdW-DF2": 1.25}, {"member": "W", "note": "The surface reacts, and a lower structure may well have been missed.", "r²SCAN+rVV10": 2.47, "PBEsol": 2.34, "rev-vdW-DF2": 2.29}], "agreement": {"margin": 0.04, "all methods": {"on_each_member's_sign": {"agree": 7, "disagree": 0}, "on_each_pair's_order": {"agree": 21, "disagree": 0}}, "PBEsol against r²SCAN+rVV10": {"on_each_member's_sign": {"agree": 7, "disagree": 0}, "on_each_pair's_order": {"agree": 21, "disagree": 0}, "mean_difference": -0.227, "mean_absolute_difference_as_percent_of_the_mean_size": 16.2, "mean_absolute_difference_in_changes_between_members_as_percent_of_their_mean_size": 17.6}, "rev-vdW-DF2 against r²SCAN+rVV10": {"on_each_member's_sign": {"agree": 7, "disagree": 0}, "on_each_pair's_order": {"agree": 21, "disagree": 0}, "mean_difference": -0.0429, "mean_absolute_difference_as_percent_of_the_mean_size": 6.5, "mean_absolute_difference_in_changes_between_members_as_percent_of_their_mean_size": 14.7}}}]}